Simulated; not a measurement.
{"material": "amorphous Si₅₁Ta₃₂Al₁₇ oxynitride with 35% N", "family": "silicate, aluminate and oxynitride glasses", "design": {"Al": 17, "Mg": 0, "Sr": 0, "La": 0, "Y": 0, "Sc": 0, "Ta": 32, "Ti": 0, "nitrogen": 35}, "nominal_atomic_percent": {"Si": 18.44, "Ta": 11.57, "Al": 6.15, "O": 41.5, "N": 22.35}, "method": "One small cell of this glass, which a learned potential quenched from the melt. r²SCAN in the DFT code relaxed the atoms without spin, in a cell whose volume the potential had set, and HSE06 was run on the result. A gap lies between a cell's highest filled and lowest empty levels at Γ, so tail and defect states count. The formation energy is from the elements' crystals and O₂ and N₂ molecules, with no correction. The quench is many orders of magnitude faster than any real melt's, and the glass has no hydrogen or pores, so a deposited film may be denser or lighter. This composition may crystallise, unmix or lose nitrogen when it is really melted.", "check_against_measurements": "None of these values has been checked against measurements.", "atoms_in_the_cell": {"Al": 5, "N": 18, "O": 33, "Si": 15, "Ta": 9}, "shows_crystalline_order": false, "formation_energy_ev_per_atom": -2.179, "r2scan_gap_ev": 2.552, "hse06_gap_ev": 3.38, "relaxation": {"converged": true, "steps": 8, "energy_change_ev": -0.421, "largest_force_left_ev_per_angstrom": 0.039}, "structure_from_the_learned_potential": {"cubic_cell_side_angstrom": 10.299, "positions_angstrom": {"Al": [[6.48, 5.119, 8.988], [2.735, 5.883, 5.313], [1.133, 6.655, 7.822], [6.771, 2.462, 0.606], [9.52, 3.024, 5.109]], "N": [[2.684, 6.943, 6.845], [8.08, 2.071, 4.51], [7.921, 3.02, 1.992], [1.841, 0.326, 3.065], [7.362, 8.931, 8.671], [9.765, 3.088, 9.671], [9.723, 0.86, 2.493], [2.888, 9.428, 5.638], [6.693, 7.951, 3.563], [8.769, 5.835, 2.796], [6.009, 4.922, 2.594], [4.127, 6.787, 1.296], [1.543, 7.965, 2.56], [1.3, 7.418, 9.491], [9.408, 7.549, 4.517], [4.185, 6.638, 4.189], [6.196, 8.75, 0.971], [9.985, 9.662, 10.17]], "O": [[0.949, 4.914, 8.106], [5.414, 8.06, 6.143], [4.374, 7.849, 9.178], [2.359, 2.94, 8.984], [7.457, 0.962, 0.103], [3.65, 4.374, 2.704], [5.339, 2.528, 3.885], [8.898, 8.521, 1.964], [10.06, 7.476, 7.105], [6.395, 6.329, 10.147], [1.228, 5.829, 4.382], [6.012, 0.735, 5.625], [8.037, 9.144, 6.084], [6.398, 3.349, 6.107], [4.904, 10.034, 7.761], [7.771, 1.345, 7.745], [1.462, 5.308, 0.877], [2.058, 9.423, 0.515], [1.366, 2.553, 1.561], [0.623, 2.662, 4.158], [1.871, 1.5, 6.641], [5.419, 5.278, 7.617], [9.26, 4.732, 5.145], [4.572, 9.528, 3.068], [9.965, 2.899, 6.848], [7.046, 0.338, 2.71], [5.164, 2.59, 1.248], [6.661, 5.924, 5.323], [1.867, 9.63, 8.087], [6.925, 3.502, 9.501], [7.841, 4.847, 7.635], [0.204, 9.787, 5.95], [2.744, 4.215, 6.009]], "Si": [[6.458, 2.137, 5.013], [8.201, 1.525, 2.911], [6.117, 9.278, 2.585], [7.659, 4.59, 2.531], [4.488, 5.823, 2.686], [9.931, 5.908, 4.302], [6.545, 4.884, 6.53], [0.876, 1.73, 2.899], [5.316, 7.494, 0.196], [1.134, 9.101, 9.48], [8.34, 7.524, 3.184], [5.001, 3.429, 2.595], [5.734, 7.185, 4.798], [9.5, 8.458, 5.97], [1.662, 10.212, 6.513]], "Ta": [[2.838, 9.16, 3.71], [0.394, 9.552, 1.805], [6.77, 10.064, 7.209], [1.678, 3.331, 7.211], [2.173, 7.073, 0.913], [8.539, 3.004, 8.259], [3.92, 8.368, 7.314], [7.918, 9.474, 0.033], [1.159, 3.604, 0.024]]}}, "structure_relaxed_by_dft": {"cubic_cell_side_angstrom": 10.299, "positions_angstrom": {"Al": [[6.512, 5.175, 8.972], [2.725, 5.86, 5.293], [1.13, 6.569, 7.857], [6.723, 2.484, 0.575], [9.535, 3.039, 5.078]], "N": [[2.686, 6.882, 6.856], [8.108, 2.107, 4.46], [7.864, 3.046, 1.964], [1.822, 0.374, 3.014], [7.423, 8.945, 8.735], [9.723, 3.065, 9.666], [9.719, 0.903, 2.44], [2.824, 9.385, 5.595], [6.685, 7.969, 3.577], [8.756, 5.857, 2.808], [6.004, 4.928, 2.535], [4.103, 6.807, 1.298], [1.535, 8.032, 2.591], [1.364, 7.378, 9.483], [9.418, 7.538, 4.534], [4.204, 6.573, 4.197], [6.171, 8.779, 0.965], [10.025, 9.647, 10.186]], "O": [[0.983, 4.836, 8.251], [5.348, 8.024, 6.149], [4.4, 7.816, 9.147], [2.341, 2.872, 9.013], [7.434, 1.012, 0.046], [3.663, 4.363, 2.691], [5.371, 2.586, 3.913], [8.888, 8.529, 2.012], [10.063, 7.391, 7.124], [6.387, 6.339, 10.179], [1.254, 5.825, 4.322], [6.09, 0.784, 5.671], [7.98, 9.022, 6.146], [6.543, 3.381, 6.127], [4.965, 9.986, 7.763], [7.806, 1.349, 7.756], [1.447, 5.324, 0.861], [2.092, 9.306, 0.542], [1.341, 2.619, 1.522], [0.65, 2.697, 4.135], [1.811, 1.453, 6.648], [5.471, 5.324, 7.588], [9.289, 4.745, 5.126], [4.593, 9.562, 3.11], [9.941, 2.948, 6.837], [7.05, 0.357, 2.675], [5.126, 2.578, 1.242], [6.707, 5.96, 5.313], [1.92, 9.562, 8.066], [6.906, 3.535, 9.473], [7.895, 4.898, 7.67], [0.133, 9.756, 6.027], [2.661, 4.201, 6.074]], "Si": [[6.504, 2.168, 5.02], [8.202, 1.557, 2.861], [6.106, 9.3, 2.581], [7.648, 4.633, 2.473], [4.492, 5.813, 2.672], [9.952, 5.915, 4.265], [6.626, 4.928, 6.536], [0.859, 1.776, 2.857], [5.306, 7.514, 0.192], [1.174, 9.06, 9.48], [8.327, 7.527, 3.226], [5.019, 3.429, 2.586], [5.722, 7.17, 4.798], [9.469, 8.4, 6.022], [1.622, 10.156, 6.504]], "Ta": [[2.817, 9.231, 3.665], [0.347, 9.53, 1.794], [6.764, 10.061, 7.235], [1.632, 3.264, 7.242], [2.16, 7.089, 0.944], [8.511, 3.011, 8.26], [3.867, 8.317, 7.324], [7.898, 9.526, 0.059], [1.127, 3.643, 10.26]]}}, "run_times": ["a learned potential's quench at 7 K/ps in LAMMPS, 4 melts to a run, 4 runs (398 to 401 atoms): 3,700 to 4,011 s each on 4 vCPUs (AMD EPYC).", "a learned potential's quench of 6 small cells in LAMMPS (80 atoms): 233 s on 4 vCPUs (AMD EPYC).", "r²SCAN relaxation, 6 runs (80 to 81 atoms): 20 to 83 s each on 16 vCPUs (AMD EPYC, Intel Xeon).", "r²SCAN single point, 6 runs (80 to 81 atoms): 5 to 9 s each on 16 vCPUs (AMD EPYC, Intel Xeon).", "HSE06 single point, 6 runs (80 to 81 atoms): 16 to 49 s each on 16 vCPUs (AMD EPYC, Intel Xeon)."]}